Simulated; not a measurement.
{"reaction": "TiF4 + BCl3 → TiClF3 + BCl2F", "what": "Exchange of ligands in the gas: F on Ti changes places with Cl on the B of BCl3.", "about": "One reaction of two uncharged molecules in the gas. The first is a precursor for atomic layer or chemical vapour deposition, a fragment of one or the product of its earlier exchanges, and the other a co-reactant, etchant, by-product or radical that it may meet. Such reactions run where doses overlap, and are only analogues of those on a surface. The reaction was listed by rule, so the same pair may react faster in another way, and its molecules may never have been made. Each is taken as a monomer, though some, such as BH3 and many of Al's, dimerise. Formulas show which atoms are joined, and no multiple bonds.", "method": {"program": "PySCF 2.15.1, in Gaussian basis sets with density fitting. Elements beyond Kr have scalar-relativistic core potentials, and lighter ones no relativity.", "search": "The learned potential OrbMol-v2 searched each molecule's shapes, conformers and spins. It sought the path from random guesses with the bonds half made, and by drawing the free molecules together, and followed each saddle down on both sides. Isomers of one complex are taken to interconvert freely.", "structures": "The lowest few forms of each molecule and the lowest path's saddles were relaxed in ωB97X-D3(BJ), in def2-TZVP with def2-SVP on C and H. So were that path's intermediates, and the reactants' complex and the deepest one where the potential binds them by over 34 kJ/mol, in one whole spin. That functional also gave the harmonic vibrations (by finite differences), the dipoles, the Mayer bond orders and the Hirshfeld charges, whose free atoms are spherical, spin-restricted Hartree–Fock ones.", "energies": "Single points on those structures in def2-TZVPD, with no counterpoise correction. ωB97M-V is the main method, and each molecule has the spin that is lowest in it. Open shells are unrestricted, and so is a singlet saddle, pair's complex or molecule with a partly filled d shell, where ωB97X-D3(BJ) finds that lower. Those states were tested for stability only in that functional, from which the others start. The d⁰ molecules of Cr, Ru and Os were tested too, unless a doubt says otherwise, but are taken as open shells only where all four functionals prefer that by 8 kJ/mol or more, since exact exchange favours it. Other singlet molecules are restricted and untested. r²SCAN has no exact exchange, and usually puts barriers too low. Spin–orbit coupling is left out, but for the levels of free O, OH and halogen atoms, which are from separate first-order PBE0 runs in our DFT code.", "CCSD(T)": "On restricted Hartree–Fock orbitals with a frozen core, in def2-TZVPP, plus MP2's change on going to def2-QZVPP. It isn't extrapolated to a complete basis. Transition metals' outer s and p shells, and the d shells of Ga to Br and In to I, are correlated in these valence bases with no counterpoise correction, which overbinds their saddles and complexes (by up to 26 kJ/mol, or 39%, in a few tests in MP2).", "thermal_terms": "Ideal gases at 1 bar, of rigid rotors with unscaled harmonic vibrations, each in one conformer. The entropy of modes under about 100 cm⁻¹ is damped by Grimme's formula. All the methods share these terms.", "rates": "Transition-state theory from the free reactants over each saddle, with Eckart's tunnelling. That is in series with their meeting, as hard spheres 5 Å across, and with the products' parting, by detailed balance with such a meeting (or for a single product, with its falling apart at kT/h). They're forward rates, in the limit of high pressure, with any complex in a steady state. An error of 10 kJ/mol changes one eightfold at 300 °C. The shared entropies' error can be tenfold too, and isn't in the spread."}, "known_errors": ["Against measurements on small molecules, ωB97M-V missed three of our five marks. Its reaction enthalpies are off by 7 kJ/mol on average (8%) in 27 cases with no transition metal, which passed, and by 20 (24%) in 14 with one, which missed. Its 16 rates of abstraction are off threefold on average, which passed. Its 12 other rates are off twentyfold, and their changes between like cases by 106%, which missed. The worst are its only two of transition metals: Ti(NMe2)4 with NH3 is ten million times too slow, for no known reason, and Fe(CO)4 with H2, which changes spin, 20,000 times too fast. Its 20 activation energies are off by 7 kJ/mol (42%), which missed. In that order CCSD(T), which lacks that Ti case, is off by 6%, 16%, elevenfold, eightfold and 21%. Four more cases have no calculated rate. Nearly all the rates are of silanes and germanes, and none is of Mo, W, Ru, Rh or Ir, nor of an exchange between centres, a silylation, an addition to an oxo or a transfer of O.", "In 47 random cases with a rate, most of them small, a separate search from other random starts gave one over ten times higher in 1 (2%), by 300,000 times, and over ten times lower in 2.", "DFT refines only the potential's lowest saddle for a stage, unless that fails. "], "molecules": {"TiF4": {"spin": "singlet", "reacting_bonds": ["Ti–F 1.74 Å, order 0.98"], "dipole_D": 0.0, "symmetry_number": 12}, "BCl3": {"spin": "singlet", "reacting_bonds": ["B–Cl 1.74 Å, order 1.33"], "charges_e": ["B +0.16"], "dipole_D": 0.0, "symmetry_number": 6}, "TiClF3": {"spin": "singlet", "reacting_bonds": ["Ti–Cl 2.17 Å, order 1.12"], "dipole_D": 0.09, "symmetry_number": 3}, "BCl2F": {"spin": "singlet", "reacting_bonds": ["B–F 1.32 Å, order 1.27"], "charges_e": ["B +0.25"], "dipole_D": 0.28, "symmetry_number": 2}}, "reaction_enthalpy_at_298_K_kJ_mol": {"ωB97M-V": -31.8, "PW6B95-D3(BJ)": -35.6, "PBE0-D3(BJ)": -31.4, "r²SCAN-D4": -34.1, "CCSD(T)": -36.4, "range": "5.0 kJ/mol, 15% of their mean size", "signs": "agree"}, "of_which_zero_point_kJ_mol": 1.7, "reaction_entropy_at_298_K_J_mol_K": 20.4, "ωB97M-V_reaction_free_energy_at_1_bar_kJ_mol": {"100 °C": -39.4, "200 °C": -41.3, "300 °C": -43.2, "400 °C": -45.1}, "paths": [{"whole_spin": "singlet", "tries": 240, "path": "The lowest found. A lower one may exist.", "stages": [{"saddle_between": "the reactants' complex and an intermediate with both the old and the new bonds, by descents in DFT", "imaginary_mode_cm-1": "196i", "enthalpy_over_the_free_reactants_at_298_K_kJ_mol": {"ωB97M-V": 13.6, "PW6B95-D3(BJ)": 17.6, "PBE0-D3(BJ)": 18.6, "r²SCAN-D4": 13.6, "CCSD(T)": 12.6, "range": "6.0 kJ/mol, 39% of their mean size", "signs": "agree"}, "of_which_zero_point_kJ_mol": 1.4, "entropy_at_298_K_J_mol_K": -145.7, "parting": ["Ti–F 1.84 Å, order 0.65", "B–Cl 1.83 Å, order 1.03"], "forming": ["Ti–Cl 2.72 Å, order 0.34", "B–F 1.91 Å, order 0.32"], "charge_on_the_first_reactants_atoms_e": -0.01, "structure_Å": "Ti 0.00 0.00 0.00; F 0.31 0.86 1.48; F -1.72 -0.07 -0.66; F 1.00 -1.41 -0.17; F 0.65 1.07 -1.20; Cl -1.53 -1.59 1.59; B -2.83 -1.25 0.36; Cl -3.13 -2.52 -0.82; Cl -4.11 -0.17 0.85"}]}], "rates": {"°C": [100, 200, 300, 400], "log10_rate_constant_cm3_per_molecule_and_s": {"ωB97M-V": [-16.0, -15.5, -15.1, -14.8], "PW6B95-D3(BJ)": [-16.6, -15.9, -15.5, -15.2], "PBE0-D3(BJ)": [-16.7, -16.0, -15.6, -15.2], "r²SCAN-D4": [-16.0, -15.5, -15.1, -14.8], "CCSD(T)": [-15.9, -15.4, -15.0, -14.8], "range": [0.8, 0.6, 0.6, 0.4]}, "ωB97M-V_log10_chance_per_collision": [-6.5, -6.0, -5.7, -5.4], "ωB97M-V_limited_at_300_°C_by": "a saddle", "ωB97M-V_tunnelling_factor_at_the_highest_saddle": [1.0, 1.0, 1.0, 1.0]}, "doubts": ["Some of these results are doubtful; see the notes after them."], "notes_on_the_results": {"doubts": ["In DFT the singlet path stops at an intermediate, and the rest of the way wasn't followed, so a higher saddle may have been missed."]}, "run_times": ["search over shapes, conformers and spins, with the learned potential OrbMol-v2, 4 runs (4 to 5 atoms): 11 to 18 s each on 4 vCPUs (AMD EPYC).", "ωB97X-D3(BJ) relaxations and vibrations, and single points in four functionals, in PySCF, 2 runs (5 atoms): 105 to 138 s each on 8 vCPUs (AMD EPYC).", "ωB97X-D3(BJ) relaxations and vibrations, and single points in four functionals, in PySCF, 2 runs (4 atoms): 60 to 66 s each on 4 vCPUs (AMD EPYC).", "search for a reaction's path, with the learned potential OrbMol-v2, 2 runs (9 atoms): 131 to 512 s each on 16 vCPUs (AMD EPYC, Intel Xeon).", "ωB97X-D3(BJ) saddle search and vibrations, and single points in four functionals, in PySCF (9 atoms): 1,352 s on 16 vCPUs (AMD EPYC).", "CCSD(T) in a triple-zeta basis, and MP2 in that and a quadruple-zeta one, in PySCF (9 atoms): 3,599 s on 16 vCPUs (AMD EPYC).", "CCSD(T) in a triple-zeta basis, and MP2 in that and a quadruple-zeta one, in PySCF, 2 runs (5 atoms): 162 to 285 s each on 8 vCPUs (AMD EPYC).", "CCSD(T) in a triple-zeta basis, and MP2 in that and a quadruple-zeta one, in PySCF, 2 runs (4 atoms): 59 to 63 s each on 4 vCPUs (AMD EPYC)."]}